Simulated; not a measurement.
{"series": "Local modes of Cd_In–P_In in zinc-blende InP, by charge", "what_changes": "the charge", "about": "These values are gathered from the members' own records, and the series may have further members that aren't given here. A pair of members is compared in the methods that have both. The methods disagree on it if two put it in opposite orders, each by more than any stated margin, and it's otherwise too close to tell if one is within that margin. Signs are counted likewise. A percentage is null where the mean size is within the margin. Agreement between methods doesn't show that they're right.", "quantities": [{"quantity": "the harmonic wavenumber of the highest local vibrational mode of the defect's light atoms and their neighbours, in cm⁻¹", "methods_and_checks": ["Plane-wave PAW DFT in VASP, by finite displacements, in cells of 64 to 224 sites. Each method relaxes the defect itself, on one fixed lattice. A mode counts as local only outside the host's phonon bands, so a defect with none may still vibrate faster than one whose mode lies in a gap between them. Another method's value is for the mode that is highest in r²SCAN, though it may not be that method's own highest. It's r²SCAN's value times their ratio, which may be from a smaller cell or fewer k-points. A small v is a vacancy. For modes of heavier atoms, r²SCAN passed a check against 45 measured lines in semiconductors, with none in an oxide. It found no mode for one. Its harmonic values of the rest were 2.0% off on average and 9% at worst, and its changes between defects in one host were 8% off, with the right sign in 269 of the 270 that were over 3%. HSE06 was about 2% off, and PBEsol and RPBE 3 to 4% too low."], "members": [{"member": "-1", "note": "In r²SCAN it lies 21% above the host's phonon bands. The light atom with the largest share is P (53%), which is nearest to P at 2.23 Å and P at 2.26 Å.", "r²SCAN": 412.0, "HSE06": 426.0, "PBEsol": 399.0, "RPBE": 411.0}, {"member": "0", "note": "In r²SCAN it lies 10% above the host's phonon bands. The light atom with the largest share is P (53%), which is nearest to P at 2.25 Å and P at 2.29 Å.", "r²SCAN": 377.0, "HSE06": 391.0, "PBEsol": 369.0, "RPBE": 381.0}, {"member": "+1", "note": "In r²SCAN it lies 16% above the host's phonon bands. The light atom with the largest share is P (62%), which is nearest to P at 2.23 Å and P at 2.27 Å.", "r²SCAN": 395.0, "HSE06": 411.0, "PBEsol": 383.0, "RPBE": 394.0}], "agreement": {"margin": 10.0, "all methods": {"on_each_member's_sign": {"agree": 3, "disagree": 0}, "on_each_pair's_order": {"agree": 3, "disagree": 0}}, "HSE06 against r²SCAN": {"on_each_member's_sign": {"agree": 3, "disagree": 0}, "on_each_pair's_order": {"agree": 3, "disagree": 0}, "mean_difference": 14.7, "mean_absolute_difference_as_percent_of_the_mean_size": 3.7, "mean_absolute_difference_in_changes_between_members_as_percent_of_their_mean_size": 5.7}, "PBEsol against r²SCAN": {"on_each_member's_sign": {"agree": 3, "disagree": 0}, "on_each_pair's_order": {"agree": 3, "disagree": 0}, "mean_difference": -11.0, "mean_absolute_difference_as_percent_of_the_mean_size": 2.8, "mean_absolute_difference_in_changes_between_members_as_percent_of_their_mean_size": 14.3}, "RPBE against r²SCAN": {"on_each_member's_sign": {"agree": 3, "disagree": 0}, "on_each_pair's_order": {"agree": 3, "disagree": 0}, "mean_difference": 0.667, "mean_absolute_difference_as_percent_of_the_mean_size": 0.5, "mean_absolute_difference_in_changes_between_members_as_percent_of_their_mean_size": 14.3}}}]}